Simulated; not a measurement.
{"series": "The 180° wall on (11-20), the armchair inversion boundary, in AlN with about 33% of its Al replaced, in arrangement 1", "what_changes": "the guests", "about": "These values are gathered from the members' own records, and the series may have further members that aren't given here. A pair of members is compared in the methods that have both. The methods disagree on it if two put it in opposite orders, each by more than any stated margin, and it's otherwise too close to tell if one is within that margin. Signs are counted likewise. A percentage is null where the mean size is within the margin. Agreement between methods doesn't show that they're right.", "quantities": [{"quantity": "the wall's energy, in mJ/m²", "methods_and_checks": ["Plane-wave PAW DFT at 0 K in the DFT code. The structures are r²SCAN+rVV10's, and the other methods are single points on those, scaled to their own lattices. No directly measured wall energy was found to check these against."], "members": [{"member": "Ga", "r²SCAN+rVV10": 334.0, "r²SCAN": 317.0, "PBEsol": 322.0, "LDA": 342.0, "HSE06": 317.0}, {"member": "Gd", "r²SCAN+rVV10": 219.0, "r²SCAN": 213.0, "PBEsol": 196.0, "LDA": 205.0, "HSE06": 212.0}, {"member": "Lu", "r²SCAN+rVV10": 235.0, "r²SCAN": 226.0, "PBEsol": 219.0, "LDA": 230.0, "HSE06": 224.0}, {"member": "Mg and Hf in the ratio 1:1", "r²SCAN+rVV10": 248.0, "r²SCAN": 238.0, "PBEsol": 237.0, "LDA": 247.0, "HSE06": 235.0}, {"member": "Mg and Ti in the ratio 1:1", "r²SCAN+rVV10": 254.0, "r²SCAN": 243.0, "PBEsol": 242.0, "LDA": 254.0, "HSE06": 242.0}, {"member": "Mg and Zr in the ratio 1:1", "r²SCAN+rVV10": 237.0, "r²SCAN": 228.0, "PBEsol": 226.0, "LDA": 236.0, "HSE06": 225.0}, {"member": "Sc", "r²SCAN+rVV10": 224.0, "r²SCAN": 215.0, "PBEsol": 208.0, "LDA": 218.0, "HSE06": 213.0}, {"member": "Sc and Ga in the ratio 1:1", "r²SCAN+rVV10": 267.0, "r²SCAN": 254.0, "PBEsol": 252.0, "LDA": 266.0, "HSE06": 253.0}, {"member": "Sc and Y in the ratio 1:1", "r²SCAN+rVV10": 195.0, "r²SCAN": 187.0, "PBEsol": 180.0, "LDA": 189.0, "HSE06": 184.0}, {"member": "Y", "r²SCAN+rVV10": 210.0, "r²SCAN": 203.0, "PBEsol": 190.0, "LDA": 200.0, "HSE06": 198.0}, {"member": "Yb", "r²SCAN+rVV10": 229.0, "r²SCAN": 221.0, "PBEsol": 214.0, "LDA": 224.0, "HSE06": 220.0}], "agreement": {"margin": 10.0, "all methods": {"on_each_member's_sign": {"agree": 11, "disagree": 0}, "on_each_pair's_order": {"agree": 44, "disagree": 0, "too_close_to_tell": 11}}, "r²SCAN against r²SCAN+rVV10": {"on_each_member's_sign": {"agree": 11, "disagree": 0}, "on_each_pair's_order": {"agree": 46, "disagree": 0, "too_close_to_tell": 9}, "mean_difference": -9.73, "mean_absolute_difference_as_percent_of_the_mean_size": 4.0, "mean_absolute_difference_in_changes_between_members_as_percent_of_their_mean_size": 8.5}, "PBEsol against r²SCAN+rVV10": {"on_each_member's_sign": {"agree": 11, "disagree": 0}, "on_each_pair's_order": {"agree": 45, "disagree": 0, "too_close_to_tell": 10}, "mean_difference": -15.1, "mean_absolute_difference_as_percent_of_the_mean_size": 6.3, "mean_absolute_difference_in_changes_between_members_as_percent_of_their_mean_size": 10.7}, "LDA against r²SCAN+rVV10": {"on_each_member's_sign": {"agree": 11, "disagree": 0}, "on_each_pair's_order": {"agree": 47, "disagree": 0, "too_close_to_tell": 8}, "mean_difference": -3.73, "mean_absolute_difference_as_percent_of_the_mean_size": 2.1, "mean_absolute_difference_in_changes_between_members_as_percent_of_their_mean_size": 16.5}, "HSE06 against r²SCAN+rVV10": {"on_each_member's_sign": {"agree": 11, "disagree": 0}, "on_each_pair's_order": {"agree": 46, "disagree": 0, "too_close_to_tell": 9}, "mean_difference": -11.7, "mean_absolute_difference_as_percent_of_the_mean_size": 4.9, "mean_absolute_difference_in_changes_between_members_as_percent_of_their_mean_size": 7.3}}}, {"quantity": "the mean barrier to one step of the wall, in mJ/m²", "methods_and_checks": ["Plane-wave PAW DFT at 0 K in the DFT code. The structures are r²SCAN+rVV10's, and the other methods are single points on those, scaled to their own lattices. These barriers are for a periodic cell, and none has been checked against a measurement. In AlN eight defects' effects on one changed by 100% of their mean size, on average, in a cell of twice the area. The wall was held flat, so that all the rows of atoms in one plane reverse together. A wall that moves row by row meets lower barriers."], "members": [{"member": "Ga", "r²SCAN+rVV10": 319.0, "r²SCAN": 319.0, "PBEsol": 293.0, "LDA": 310.0, "HSE06": 318.0}, {"member": "Gd", "r²SCAN+rVV10": 185.0, "r²SCAN": 184.0, "PBEsol": 163.0, "LDA": 174.0, "HSE06": 184.0}, {"member": "Lu", "r²SCAN+rVV10": 168.0, "r²SCAN": 168.0, "PBEsol": 152.0, "LDA": 158.0, "HSE06": 169.0}, {"member": "Mg and Hf in the ratio 1:1", "r²SCAN+rVV10": 158.0, "r²SCAN": 159.0, "PBEsol": 142.0, "LDA": 148.0, "HSE06": 157.0}, {"member": "Mg and Ti in the ratio 1:1", "r²SCAN+rVV10": 161.0, "r²SCAN": 162.0, "PBEsol": 146.0, "LDA": 153.0, "HSE06": 157.0}, {"member": "Mg and Zr in the ratio 1:1", "r²SCAN+rVV10": 154.0, "r²SCAN": 155.0, "PBEsol": 138.0, "LDA": 145.0, "HSE06": 151.0}, {"member": "Sc", "r²SCAN+rVV10": 158.0, "r²SCAN": 159.0, "PBEsol": 141.0, "LDA": 147.0, "HSE06": 156.0}, {"member": "Sc and Ga in the ratio 1:1", "r²SCAN+rVV10": 254.0, "r²SCAN": 255.0, "PBEsol": 229.0, "LDA": 241.0, "HSE06": 252.0}, {"member": "Sc and Y in the ratio 1:1", "r²SCAN+rVV10": 138.0, "r²SCAN": 139.0, "PBEsol": 124.0, "LDA": 130.0, "HSE06": 137.0}, {"member": "Y", "r²SCAN+rVV10": 171.0, "r²SCAN": 171.0, "PBEsol": 154.0, "LDA": 163.0, "HSE06": 170.0}, {"member": "Yb", "note": "Band 1 didn't fully converge, and the largest force at its top is 0.01 eV/Å.", "r²SCAN+rVV10": 166.0, "r²SCAN": 166.0, "PBEsol": 150.0, "LDA": 157.0, "HSE06": 167.0}], "agreement": {"margin": 10.0, "all methods": {"on_each_member's_sign": {"agree": 11, "disagree": 0}, "on_each_pair's_order": {"agree": 38, "disagree": 0, "too_close_to_tell": 17}}, "r²SCAN against r²SCAN+rVV10": {"on_each_member's_sign": {"agree": 11, "disagree": 0}, "on_each_pair's_order": {"agree": 39, "disagree": 0, "too_close_to_tell": 16}, "mean_difference": 0.455, "mean_absolute_difference_as_percent_of_the_mean_size": 0.3, "mean_absolute_difference_in_changes_between_members_as_percent_of_their_mean_size": 1.4}, "PBEsol against r²SCAN+rVV10": {"on_each_member's_sign": {"agree": 11, "disagree": 0}, "on_each_pair's_order": {"agree": 38, "disagree": 0, "too_close_to_tell": 17}, "mean_difference": -18.2, "mean_absolute_difference_as_percent_of_the_mean_size": 9.8, "mean_absolute_difference_in_changes_between_members_as_percent_of_their_mean_size": 8.5}, "LDA against r²SCAN+rVV10": {"on_each_member's_sign": {"agree": 11, "disagree": 0}, "on_each_pair's_order": {"agree": 39, "disagree": 0, "too_close_to_tell": 16}, "mean_difference": -9.64, "mean_absolute_difference_as_percent_of_the_mean_size": 5.2, "mean_absolute_difference_in_changes_between_members_as_percent_of_their_mean_size": 3.5}, "HSE06 against r²SCAN+rVV10": {"on_each_member's_sign": {"agree": 11, "disagree": 0}, "on_each_pair's_order": {"agree": 39, "disagree": 0, "too_close_to_tell": 16}, "mean_difference": -1.27, "mean_absolute_difference_as_percent_of_the_mean_size": 0.9, "mean_absolute_difference_in_changes_between_members_as_percent_of_their_mean_size": 3.2}}}]}